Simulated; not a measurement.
{"property": "local vibrational modes of a defect", "host": "rhombohedral LaAlO₃", "formula": "LaAlO3", "defect": "Hf on a site of Al paired with an interstitial H", "symbol": "Hf_Al–H_i", "charge": "0", "space_group_of_the_host": "R-3c", "series": ["Local modes of an interstitial H paired with another defect, in rhombohedral LaAlO₃", "Local modes of Hf_Al–H_i in rhombohedral LaAlO₃, by charge", "Local modes of Hf_Al–H_i(0) across hosts"], "method": "Every value is calculated by DFT, and not measured, in the plane-wave PAW program VASP 6.6.1, and is in the meta-GGA r²SCAN unless it's under another method's name. The cell has 80 sites, on the lattice of r²SCAN in our DFT code, with one mean-value k-point, a cutoff of 500 eV and the PAW files Al, H_GW, Hf_sv_GW, La_GW and O_GW_new. Each run began with a rough one in PBEsol. The form and spin that it starts from were the lowest at this charge in HSE06, in a search of many sites, shapes and spins in our DFT code, on an earlier build, in which this charge is stable for some Fermi levels. That leaves out states whose carrier spreads into the host's bands. Such a search misses a lower form in about 4% of cases. r²SCAN relaxed that start, and moved the light atom (H#1) by ±0.02 Å along three axes. The other force constants began as the perfect supercell's in r²SCAN, with guessed springs for new bonds. Those that a local mode needs were then calculated, by further moves along it, until at least 95% of it lay along calculated moves. That analysis is by our own code. To compare methods, the screened hybrid HSE06 and the GGAs PBEsol and RPBE were each set to relax the defect in that cell, and to move it there along the highest of those modes, up to three (only the highest of a degenerate set), allowing for a small change in their shape. All keep that one lattice. Each method's own would change its values. There is no dispersion term, spin–orbit coupling, temperature or zero-point expansion of the lattice.", "lab_check": "For modes of H, r²SCAN passed a check against 43 measured lines, mostly stretches, in Si, Ge, III–V and II–VI compounds and oxides. Taking the anharmonic fundamental where one is given, it was 3.3% off on average and 12% at worst, and its changes between defects in one host were 15% off, with the right sign in all 61 that were over 3%. Ten of those stretches have only a harmonic value, which was 5% too high on average. With the same anharmonic shifts, HSE06 was about 4% off (mostly too high), PBEsol 6% (mostly too low) and RPBE 3%. Over both H and heavier atoms, 45 isotope shifts were 4.6% off. Most of the measured lines were read in abstracts, reviews and tables, and no mode in a gap of the host's bands was among them.", "known_error": "In 95 defects in oxides, nitrides and other crystals with wide gaps, a cell of about twice this size changed local modes by 0.5% on average and 2.6% at most, but for one that relaxed otherwise. A 2×2×2 k-mesh changed those of about 120 defects by 0.2% on average and 3% at most. Harder PAW files at 950 eV changed 115 defects' modes by 0.5% on average and 7% at most. Moving every atom changed three defects' by at most 0.2%. A mode near a band's edge can count as local in one cell and not in another, and one can be missed if it's weakly localised, above all in a gap, or if it lies mostly on a displaced neighbour. Under 1,000 cm⁻¹ HSE06's values, which come from its forces, are now and then rough. ", "definitions": "A local mode here lies outside the perfect crystal's phonon bands (over 1% above their top, or in a gap and 2.5% clear of them), and has at least 30% of its kinetic energy on the light atoms and their neighbours. The defect's other atoms may have modes of their own, which are given apart, and only where they were calculated and lie over 2% above the bands. The point group is that of the atoms within about 3 Å of the defect, to 0.05 Å. Modes that it makes degenerate are given as one, at their mean, since the cell's shape and its k-points can split them, and can lower the point group too. Wavenumbers are harmonic unless they're called anharmonic, and are for each element's commonest isotope. Whether a mode shows in infrared absorption or Raman scattering isn't calculated. A light atom's force constants and own wavenumbers are with every other atom held, along its three principal axes, and aren't lines of a spectrum. Its quartiles are those of the wavenumbers among which its kinetic energy along that axis is shared once all atoms move. Inside the host's bands these are rough, since they rest mostly on the perfect crystal's force constants, and are no sharp lines. A small v is a vacancy.", "structure_in_r²SCAN": {"shape": "One Hf lies on a 6-fold site of Al, with 1 H at 1.89 Å and 6 O at 2.02 to 2.10 Å. One H lies between the sites, with 1 Hf at 1.89 Å, 4 O at 2.05 to 2.37 Å and 2 La at 2.14 to 2.15 Å. Those two atoms are 1.89 Å apart.", "point_group": "C1", "atoms_Å": {"H#1": "0.000 0.000 0.000", "Hf#2": "0.936 -0.552 -1.544", "O#3": "1.243 1.365 -0.892", "O#4": "-0.306 -1.921 -0.667", "La#5": "1.029 -0.635 1.762", "La#6": "-1.795 1.044 -0.555", "O#7": "-0.411 1.778 1.486"}, "largest_force_left_eV/Å": 0.01}, "electrons_in_r²SCAN": {"net_spin_μB": 0, "least_gap_within_one_spin_at_the_k_point_eV": 3.92, "energies_of_other_net_spins_above_it_unrelaxed_eV": {"2 μB": 4.0}}, "top_of_the_host's_phonon_bands_in_r²SCAN": "767 cm⁻¹, from the force constants of a perfect cell of 160 sites. Those lack the long-range field of the longest longitudinal optical waves, which may lie higher, or in a gap. Without that field a gap among the optical bands can also close, and a mode in it then isn't listed.", "local_modes": [{"r²SCAN_wavenumber_cm⁻¹": 1633, "degeneracy": 1, "lies": "113% above the host's phonon bands", "motion": "It mainly stretches Hf#2–H#1.", "shares_of_its_kinetic_energy": {"H#1": 0.98}, "moves_for_a_longest_of_1": {"H#1": "-0.47 0.27 0.84"}, "changes_of_bonds_with_those_moves": {"H#1–Hf#2": 1.0, "H#1–O#3": 0.48, "H#1–O#4": 0.47, "H#1–La#5": -0.39, "H#1–La#6": -0.31, "H#1–O#7": -0.83}, "direction_of_H#1's_move": "33° from the c axis", "isotopes_in_r²SCAN": [{"change": "D in place of H at H#1", "wavenumber_cm⁻¹": 1167, "shift_cm⁻¹": -466.7, "ratio_of_H's_to_D's": 1.4}], "by_method_cm⁻¹": {"r²SCAN": 1633, "HSE06": 1646, "PBEsol": 1595, "RPBE": 1604}, "methods'_range_as_%_of_their_mean": 3.1}, {"r²SCAN_wavenumber_cm⁻¹": 1450, "degeneracy": 1, "lies": "89% above the host's phonon bands", "shares_of_its_kinetic_energy": {"H#1": 0.98}, "moves_for_a_longest_of_1": {"H#1": "0.47 -0.73 0.50"}, "changes_of_bonds_with_those_moves": {"H#1–O#3": 0.43, "H#1–O#4": -0.46, "H#1–La#5": -0.86, "H#1–La#6": 0.88, "H#1–O#7": 0.32}, "direction_of_H#1's_move": "60° from the c axis", "isotopes_in_r²SCAN": [{"change": "D in place of H at H#1", "wavenumber_cm⁻¹": 1035, "shift_cm⁻¹": -414.4, "ratio_of_H's_to_D's": 1.4}], "by_method_cm⁻¹": {"r²SCAN": 1450, "HSE06": 1450, "PBEsol": 1435, "RPBE": 1439}, "methods'_range_as_%_of_their_mean": 1.1}, {"r²SCAN_wavenumber_cm⁻¹": 1224, "degeneracy": 1, "lies": "60% above the host's phonon bands", "shares_of_its_kinetic_energy": {"H#1": 0.94, "O#3": 0.03, "O#4": 0.03}, "moves_for_a_longest_of_1": {"H#1": "-0.75 -0.63 -0.22"}, "changes_of_bonds_with_those_moves": {"H#1–O#3": 0.82, "H#1–O#4": -0.81, "H#1–La#5": 0.36, "H#1–La#6": -0.38, "H#1–O#7": 0.49}, "direction_of_H#1's_move": "77° from the c axis", "isotopes_in_r²SCAN": [{"change": "D in place of H at H#1", "wavenumber_cm⁻¹": 895, "shift_cm⁻¹": -328.8, "ratio_of_H's_to_D's": 1.367}], "by_method_cm⁻¹": {"r²SCAN": 1224, "HSE06": 1172, "PBEsol": 1139, "RPBE": 1163}, "methods'_range_as_%_of_their_mean": 7.2}], "modes_above_the_bands_on_the_defect's_other_atoms": [{"r²SCAN_wavenumber_cm⁻¹": 843, "atom_with_the_largest_share": "O (21%), 2.8 Å from the nearest light atom, with Al at 1.85 Å, Hf at 2.02 Å, La at 2.52 Å, La at 2.70 Å and La at 2.82 Å"}], "light_atoms_in_r²SCAN": [{"atom": "H#1", "neighbours_Å": {"Hf#2": 1.889, "O#3": 2.05, "O#4": 2.056, "La#5": 2.137, "La#6": 2.15, "O#7": 2.353}, "principal_axes": [{"axis": "-0.47 0.27 0.84", "force_constant_eV/Å²": 9.76, "own_wavenumber_cm⁻¹": 1623, "quartiles_cm⁻¹": [1630, 1630, 1630]}, {"axis": "-0.49 0.71 -0.50", "force_constant_eV/Å²": 7.67, "own_wavenumber_cm⁻¹": 1439, "quartiles_cm⁻¹": [1450, 1450, 1450]}, {"axis": "0.73 0.65 0.20", "force_constant_eV/Å²": 5.27, "own_wavenumber_cm⁻¹": 1193, "quartiles_cm⁻¹": [1220, 1220, 1220]}], "harmonic_zero_point_energy_saved_by_D_meV": 76}], "bonds_by_method_Å": {"H#1–Hf#2": {"r²SCAN": 1.889, "HSE06": 1.886, "PBEsol": 1.899, "RPBE": 1.897}}, "host_crystal": {"primitive_cell_Å": ["-2.6844 1.5498 4.3704", "-2.6844 -1.5498 -4.3704", "0.0000 -3.0997 4.3704"], "supercell_matrices": {"80 sites": [[0, 0, 2], [2, 0, 0], [0, 2, 0]]}}, "run_times": ["r²SCAN relaxation, force constants and local modes, in VASP, in the small cell, begun again by direct minimisation as density mixing had failed (81 atoms): 16,917 s on 16 vCPUs (AMD EPYC).", "HSE06 relaxation and displacements, in VASP, in the small cell (81 atoms): 5,307 s on 32 vCPUs (AMD EPYC).", "PBEsol relaxation and displacements, in VASP, in the small cell, begun again by direct minimisation as density mixing had failed (81 atoms): 2,974 s on 16 vCPUs (Intel Xeon).", "RPBE relaxation and displacements, in VASP, in the small cell (81 atoms): 1,336 s on 16 vCPUs (AMD EPYC).", "r²SCAN single point at another spin, in VASP, in the small cell (81 atoms): 459 s on 16 vCPUs (Intel Xeon)."]}